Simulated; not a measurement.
{"subject": "Segregation of C to the Σ5 (210)[001] symmetric tilt boundary of Nb (bcc)", "series": ["Guests at the Σ5 (210)[001] symmetric tilt boundary of Nb (bcc), in which the guest changes", "C at the grain boundaries of Nb (bcc), in which the boundary changes", "C at the Σ5 (210)[001] symmetric tilt boundary of bcc metals, in which the host changes"], "method": "Plane-wave PAW r²SCAN, at a cutoff of 390 eV, with no spin–orbit coupling, zero-point energy or entropy. The periodic cell has 136 sites and one guest for every 0.98 nm² of the boundary, 9.9 Å from its images. Its size is fixed, and its second boundary, whose atoms are held, is 12.7 Å away. The learned potential PET-MAD proposed forms at the boundary from 60 starts. r²SCAN relaxed 7 of those forms, mostly the likeliest to be lowest. The perfect crystal, in a cell of 128 sites, was searched likewise. The starts had the guest both on sites and in holes, and an atom that it replaces goes to the perfect crystal. A guest beside a vacancy wasn't tried, and a large one may lie lower there. Relaxations ran to 0.015 eV/Å, looser than the program's default, on 4 k-points with a Gaussian smearing of 0.25 eV. Each energy is a single point on 24 k-points, at a smearing of 0.15 eV, with a search for lower electronic states, extrapolated to no smearing. In those the program solves a few k-points and interpolates to the rest, which isn't its default, and the search's trials take a coarser mesh. The other cells' meshes are about as dense. The other methods are such single points on r²SCAN's lowest structures, scaled to their own volume of Nb: PBEsol (390 eV, lengths × 0.99) and RPBE (390 eV, lengths × 1.0079). Neighbours are an element's atoms up to 1.25 times as far as its nearest. A segregation energy is a form's energy less that of the guest's lowest form in the perfect crystal, so a negative one means that the boundary binds it. Whether the guest would dissolve or precipitate isn't tested.", "known_errors": "In our tests on 14 cases in metals, twice the area moved the lowest segregation energy by 0.04 eV on average (6% of the mean size, and at most 0.20 eV), and the change in the work of separation by 0.05 eV on average (5% of the mean size, and at most 0.39 eV). Harder searches on other potentials found a form over 0.05 eV lower, in the bulk or at the boundary, in none of 40 random cases, and on the faces in 1 of 40.", "lab_check": "This sort missed its lab check, of segregation energies in metals. Differences between guests' enthalpies in one metal were off by 0.43 eV, or 139% of their measured size. The median of three of our higher-energy boundaries stood for a polycrystal. Ours is the lowest site's energy at 0 K, while a measurement is made hot, and averages over many sites.", "clean_boundary": {"method": "r²SCAN", "crystal": "bcc", "sigma": 5, "disorientation_deg": 36.87, "energy_J_m2": 1.2, "excess_volume_A": 0.17, "work_of_separation_J_m2": 3.57, "roomiest_hole_radius_A": 2.18, "roomiest_hole_radius_in_the_bulk_A": 1.85, "repeat_in_coincidence_cells": 1, "found_by": "A search of 3,015 trials on interatomic potentials, ranked by the learned PET-MAD, varied the grains' slide, the boundary's number of atoms and its repeat, at the crystal's composition. r²SCAN relaxed the lowest candidates, and this is the lowest of those that ended soundly, or the simplest that ties with it."}, "in_the_perfect_crystal": [{"form": "interstitial", "r²SCAN": {"nearest_site_of_the_clean_cell_A": 1.65, "guest_to_neighbours_A": {"Nb": [2.07, 2.07, 2.23, 2.23, 2.23, 2.23]}, "guest_Voronoi_volume_A3": 10.3, "largest_move_of_the_host_A": 0.42, "guest_Bader_charge_e": -1.88}}], "at_the_boundary": [{"form": "interstitial, on the plane", "such_places_per_nm2": 4.1, "r²SCAN": {"nearest_site_of_the_clean_cell_A": 2.15, "guest_to_neighbours_A": {"Nb": [2.25, 2.25, 2.28, 2.28, 2.38, 2.38, 2.47, 2.47]}, "guest_Voronoi_volume_A3": 10.8, "largest_move_of_the_host_A": 0.32, "guest_Bader_charge_e": -1.8, "segregation_energy_eV": -0.74}}, {"form": "interstitial, 1.7 Å from the plane", "such_places_per_nm2": 8.2, "r²SCAN": {"nearest_site_of_the_clean_cell_A": 1.84, "guest_to_neighbours_A": {"Nb": [2.1, 2.16, 2.17, 2.18, 2.22, 2.23]}, "guest_Voronoi_volume_A3": 10.4, "largest_move_of_the_host_A": 0.33, "guest_Bader_charge_e": -1.88, "segregation_energy_eV": -0.67}}, {"form": "interstitial, 1.2 Å from the plane", "such_places_per_nm2": 8.2, "r²SCAN": {"nearest_site_of_the_clean_cell_A": 1.74, "guest_to_neighbours_A": {"Nb": [2.1, 2.14, 2.16, 2.18, 2.2, 2.2]}, "guest_Voronoi_volume_A3": 10.3, "largest_move_of_the_host_A": 0.41, "guest_Bader_charge_e": -1.88, "segregation_energy_eV": -0.23}}, {"form": "interstitial, 4.1 Å from the plane", "such_places_per_nm2": 8.2, "r²SCAN": {"nearest_site_of_the_clean_cell_A": 1.67, "guest_to_neighbours_A": {"Nb": [2.06, 2.08, 2.19, 2.22, 2.24, 2.24]}, "guest_Voronoi_volume_A3": 10.3, "largest_move_of_the_host_A": 0.4, "guest_Bader_charge_e": -1.88, "segregation_energy_eV": -0.08}}, {"form": "interstitial, 3.5 Å from the plane", "such_places_per_nm2": 8.2, "r²SCAN": {"nearest_site_of_the_clean_cell_A": 1.57, "guest_to_neighbours_A": {"Nb": [2.08, 2.11, 2.19, 2.2, 2.21, 2.21]}, "guest_Voronoi_volume_A3": 10.2, "largest_move_of_the_host_A": 0.51, "guest_Bader_charge_e": -1.86, "segregation_energy_eV": -0.05}}, {"form": "interstitial, on the plane", "such_places_per_nm2": 4.1, "r²SCAN": {"nearest_site_of_the_clean_cell_A": 1.65, "guest_to_neighbours_A": {"Nb": [2.09, 2.09, 2.28, 2.4, 2.4, 2.49, 2.5]}, "guest_Voronoi_volume_A3": 11.1, "largest_move_of_the_host_A": 0.44, "guest_Bader_charge_e": -1.86, "segregation_energy_eV": 0.01}}], "lowest_form": {"segregation_energy_eV": {"r²SCAN": -0.74, "PBEsol": -0.95, "RPBE": -0.76}, "agreement": "The methods agree on the sign. In r²SCAN, PBEsol and RPBE the boundary binds the guest. They span 0.21 eV, or 22% of the largest."}, "cohesion": {"method": "The cell is parted at the weakest cut that was found for the clean boundary (others may be as weak) by 13 Å of vacuum, with a dipole correction, and relaxed. The change in the work of separation is the guest's energy on the faces less that in its lowest form at the boundary (Rice and Wang's measure), so a positive one strengthens it and a negative one embrittles it. This is ideal brittle parting, with no plasticity, and it matters only as far as the guest gathers there. r²SCAN relaxed 3 of the potential's forms on the faces.", "lab_check": "This sort passed its lab check, of the sign of a guest's effect on cohesion in metals. Most of those measurements are loose, and the size of the change is unchecked.", "with_the_guest_in_its_lowest_form_on_or_just_under_either_face": {"form": "added, in the outermost plane of a face", "r²SCAN": {"guest_to_neighbours_A": {"Nb": [2.16, 2.16, 2.21, 2.22, 2.29]}, "largest_move_of_the_host_A": 0.24, "guest_Bader_charge_e": -1.69, "change_in_work_function_eV": 0.03, "segregation_energy_eV": -0.25}, "change_in_work_of_separation_eV_per_guest": {"r²SCAN": 0.49, "PBEsol": 0.58, "RPBE": 0.45}, "at_this_coverage": {"r²SCAN": {"J_m2": 0.08, "percent_of_the_clean_work": 2.3}}, "agreement": "The methods agree on the sign. In r²SCAN, PBEsol and RPBE it raises the work of separation of the boundary. They span 0.13 eV, or 22% of the largest."}, "with_the_guest_left_where_that_cut_finds_it": "the same form"}, "structure": {"about": "The lowest form at the boundary, relaxed in r²SCAN, in Å, from the guest outwards. The boundary is normal to z.", "cell": [[6.607, 7.387, 0.0], [-6.607, 7.387, 0.0], [0.0, 0.0, 25.444]], "atoms": "C 0.00 0.00 0.00; Nb -1.60 -1.59 -0.02; Nb 1.60 -1.59 0.02; Nb 1.37 1.26 1.33; Nb -1.37 1.26 -1.33; Nb 0.12 -1.03 -2.14; Nb -0.12 -1.03 2.14; Nb 1.79 1.20 -1.21; Nb -1.80 1.19 1.21; Nb 0.00 3.56 0.02; Nb -3.17 -1.03 -2.08; Nb 3.17 -1.03 2.09; Nb 0.00 -3.93 0.01; Nb 0.12 1.99 -3.43; Nb -0.13 2.00 3.43; Nb 3.42 -1.00 -2.03; Nb -3.42 -1.00 2.03; Nb -1.59 -3.27 -2.62; Nb 1.59 -3.27 2.62; Nb 1.51 -0.27 4.22; Nb -1.52 -0.27 -4.22; Nb 1.74 -3.27 -2.59; Nb -1.74 -3.27 2.60; Nb 1.81 -0.28 -4.19; Nb -1.82 -0.28 4.19; Nb 3.28 3.46 -0.05; Nb -3.29 3.46 0.05; Nb -4.64 1.25 -1.25; Nb 4.65 1.26 1.26; Nb 3.19 1.99 3.42; Nb -3.20 1.99 -3.41; Nb -1.58 4.16 -2.57; Nb 1.57 4.16 2.58; Nb 1.73 4.12 -2.58; Nb -1.74 4.12 2.58; Nb -4.95 -1.58 -0.01; Nb 4.95 -1.57 0.01; Nb 3.42 1.99 -3.38; Nb -3.43 1.99 3.38; Nb 5.20 1.27 -1.24; Nb -5.20 1.27 1.24; Nb 0.12 -2.52 -4.94; Nb -0.12 -2.52 4.94; Nb 0.12 -5.40 -3.38; Nb -0.12 -5.40 3.38; Nb 4.82 -0.28 4.18; Nb -4.82 -0.28 -4.17; Nb -3.19 -2.51 -4.93; Nb 3.19 -2.51 4.93; Nb 0.16 0.46 -6.39; Nb -1.53 2.72 -5.59; Nb -0.16 0.46 6.39; Nb 1.53 2.72 5.60; Nb 1.78 2.71 -5.59; Nb -1.78 2.71 5.59; Nb 3.42 -2.50 -4.90; Nb -3.42 -2.50 4.91; Nb 5.09 -0.27 -4.15; Nb -5.10 -0.27 4.16; Nb -0.13 6.39 2.05; Nb 0.13 6.39 -2.05; Nb 0.11 4.88 -4.90; Nb -0.12 4.89 4.90; Nb -3.15 0.47 -6.37; Nb 3.15 0.46 6.37; Nb 3.46 0.47 -6.36; Nb -3.46 0.46 6.36; Nb 1.53 -4.68 5.59; Nb -1.53 -4.69 -5.59; Nb 1.77 -4.68 -5.59; Nb -1.77 -4.68 5.59; Nb -1.51 -1.78 -7.16; Nb 1.51 -1.78 7.16; Nb 1.80 -1.78 -7.15; Nb -1.80 -1.78 7.15; Nb 0.14 3.44 -7.83; Nb -0.14 3.45 7.83; Nb -1.46 1.20 -8.55; Nb 1.46 1.21 8.56; Nb 0.14 -3.95 -7.83; Nb -0.14 -3.95 7.83; Nb -4.82 -1.78 -7.14; Nb 4.82 -1.78 7.14; Nb 1.85 1.20 -8.55; Nb -1.84 1.21 8.55; Nb -3.16 3.44 -7.83; Nb 3.16 3.45 7.83; Nb -1.51 5.61 -7.13; Nb 1.51 5.62 7.14; Nb 3.44 3.44 -7.83; Nb -3.44 3.44 7.83; Nb 0.15 -6.92 -6.36; Nb -0.15 -6.92 6.36; Nb -0.19 -1.06 9.35; Nb 0.20 -1.06 -9.35; Nb -4.76 1.20 -8.54; Nb 4.77 1.21 8.55; Nb -3.11 -1.06 -9.34; Nb 3.12 -1.06 9.34; Nb -3.49 -1.06 9.34; Nb 3.50 -1.06 -9.34; Nb -5.14 1.20 8.55; Nb 5.15 1.20 -8.54; Nb -1.53 -3.22 -10.17; Nb 1.54 -3.22 10.17; Nb 1.78 -3.22 -10.17; Nb -1.77 -3.22 10.17; Nb 0.21 1.92 -10.64; Nb -0.19 1.92 10.64; Nb -1.53 4.17 -10.16; Nb 1.53 4.17 10.17; Nb 1.77 4.17 -10.17; Nb -1.77 4.17 10.17; Nb -3.10 1.92 -10.64; Nb 3.11 1.92 10.64; Nb 0.20 6.32 -9.34; Nb -0.19 6.33 9.34; Nb -3.50 1.92 10.64; Nb 3.51 1.92 -10.64; Nb -1.20 -0.38 -11.51; Nb 1.21 -0.38 11.51; Nb -2.09 -0.38 11.51; Nb 2.10 -0.38 -11.51; Nb 0.21 -5.47 -10.64; Nb -0.19 -5.47 10.64; Nb -4.51 -0.38 -11.51; Nb 4.52 -0.38 11.51; Nb -5.39 -0.38 11.51; Nb 5.40 -0.38 -11.51; Nb 0.00 -2.64 -12.72; Nb -1.65 2.40 -12.72; Nb 1.66 2.40 -12.72; Nb -3.30 -2.64 -12.72; Nb 3.31 -2.64 -12.72; Nb 0.00 4.74 -12.72; Nb -1.65 -4.98 -12.72; Nb 1.66 -4.98 -12.72"}, "run_times": ["relaxations with the learned potential PET-MAD, which propose the guest's sites, 3 runs (128 to 136 atoms): 93 to 154 s each on 16 vCPUs (AMD EPYC).", "r²SCAN relaxation, 21 runs (128 to 137 atoms): 155 to 1,399 s each on 8 vCPUs (AMD EPYC).", "r²SCAN single point, with a search for lower electronic states, in the DFT code (128 atoms): 241 s on 16 vCPUs (AMD EPYC).", "r²SCAN single point, with a search for lower electronic states, in the DFT code, 2 runs (129 to 137 atoms): 29 to 34 s each on one H100.", "PBEsol stresses of the perfect crystal, for its lattice, in the DFT code (1 atoms): 9 s on 16 vCPUs (AMD EPYC).", "PBEsol single point, with a search for lower electronic states, in the DFT code, 5 runs (128 to 137 atoms): 13 to 25 s each on one H200.", "RPBE stresses of the perfect crystal, for its lattice, in the DFT code (1 atoms): 7 s on 16 vCPUs (AMD EPYC).", "RPBE single point, with a search for lower electronic states, in the DFT code, 5 runs (128 to 137 atoms): 17 to 35 s each on one H200.", "r²SCAN single point, with a search for lower electronic states, in the DFT code, 8 runs (136 to 137 atoms): 30 to 54 s each on one H200.", "PBEsol single point, with a search for lower electronic states, in the DFT code (137 atoms): 33 s on one H100.", "RPBE single point, with a search for lower electronic states, in the DFT code (136 atoms): 32 s on one H100."]}